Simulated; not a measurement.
{"material": "I-42d CaGeN₂(110) on C2/c LaNbO₄(22-1)", "family": "junctions of semiconductors and insulators", "design": {"substrate": "LaNbO4", "film": "CaGeN2", "fit": 1}, "method": "One abrupt interface between two stoichiometric slabs in vacuum, at 0 K, with the film strained to the substrate. Indices are on the axes of each space group's standard setting. Each crystal was relaxed beforehand in r²SCAN+rVV10 in VASP. The learned potential PET-MAD ranked its faces and endings, and with D3 chose the arrangement, and but for magnetic metals and some other magnets set the film's thinning and inner displacements and each slab's far face, which DFT holds as they are. r²SCAN+rVV10 in our DFT code (PAW, 480 eV, dipole correction) relaxed up to 6 Å on each side of the interface, and the same atoms of each slab alone, for up to three pairs of endings. The values are those of the pair with the highest work of separation less the cost of its two cuts, which is the potential's less what the bare slabs gain in DFT. Band edges are those of the unstrained bulk crystals in HSE06, plus any spin–orbit shift from r²SCAN in VASP, lined up by the atoms' potentials in each slab's middle, and followed to the interface along any field there.", "check_against_measurements": {"summary": "The valence offsets were compared with published measurements on 103 pairs, whatever face was measured, and the conduction offsets on 40, many of them derived from measured gaps. They were 0.91 and 0.93 eV off (root mean square). Half of the valence offsets were within 0.38 eV, but 19 missed by over 1 eV, and the worst by 3.9 eV. Sorted afterwards, those with a face that is said to be made neutral by a partly filled plane, or with a warning of a field, did no better than predicting no change, and those with a gap of over 6 eV were about 1.2 eV off. The work and the dipole are unchecked. About a fifth of the library was added after this comparison: most of its magnets, ordered alloys and semimetals, every crystal of over 24 atoms, and those with Pr, Nd or a noble gas.", "properties": {"valence offset": {"bar": "missed, with a mean error in a change of 0.92 eV, against a bar of 0.35 and 1.76 for predicting no change", "least_change_taken_as_resolved": "0.95 eV"}, "conduction offset": {"bar": "missed, with a mean error in a change of 0.70 eV, against a bar of 0.35 and 1.42 for predicting no change", "least_change_taken_as_resolved": "0.95 eV"}}}, "known_limit": "Our DFT code often warns that a k-mesh, which is shifted off Γ, lacks the crystal's symmetry. For 107 bulk crystals with that warning, the HSE06 gaps were within 0.1 eV of VASP's. Its effect on the slabs is untested.", "warnings": ["Nothing tests how far the two crystals would react in time, or whether this interface could be grown. Other faces, endings or oxygen contents can give very different values."], "caution": "Some of these results are doubtful; see the notes after them.", "substrate": {"formula": "LaNbO4", "space_group": "C2/c", "lattice_lengths_A": [7.321, 11.467, 5.193], "face": "(22-1)", "cells_in_the_ending": 1, "outer_planes_before_relaxing": "O, O₃ at 1.1 Å, La₂Nb₂ at 1.7 Å, O₃ at 2.3 Å (the cut goes through a plane of O₂, and leaves it partly filled, with O)", "on_the_relaxed_bare_face": "each element's outermost atom lies at a depth of 0.0 Å for O, 1.6 Å for Nb and 1.7 Å for La", "hse06_gap_eV": 5.26, "r2scan_rvv10_gap_without_spin_orbit_coupling_eV": 4.21, "spin_orbit_coupling_included": true, "bare_ionisation_energy_eV": 7.67, "bare_electron_affinity_eV": 2.41}, "film": {"formula": "CaGeN2", "space_group": "I-42d", "lattice_lengths_A": [5.435, 5.435, 7.067], "face": "(110)", "cells_in_the_ending": 1, "outer_planes_before_relaxing": "N, CaGe at 0.3 Å, N at 0.6 Å, N at 1.9 Å", "on_the_relaxed_bare_face": "each element's outermost atom lies at a depth of 0.0 Å for N, 0.2 Å for Ca and 0.7 Å for Ge", "note": "The lattice lengths are the unstrained crystal's, and the bare levels the strained film's.", "hse06_gap_eV": 4.01, "r2scan_rvv10_gap_without_spin_orbit_coupling_eV": 3.28, "spin_orbit_coupling_included": true, "bare_ionisation_energy_eV": 5.13, "bare_electron_affinity_eV": 1.12}, "fit": "2 cells of CaGeN₂(110) on 1 of LaNbO₄(22-1), with [001] along [1-10], in 53.6 Å² and 152 atoms; the film is strained by +3.0% and −4.2% in the plane and +0.0% along its normal", "values": {"valence_offset_eV": 1.69, "conduction_offset_eV": 0.44, "work_of_separation_J_per_m2": 1.81, "shortest_distance_across_A": 1.84, "interface_dipole_eV": -0.85, "alignment": "staggered (type II), with the lower conduction edge in LaNbO₄ and the higher valence edge in CaGeN₂"}, "standard_errors": {}, "definitions": {"valence_offset_eV": "The film's valence edge less the substrate's.", "conduction_offset_eV": "The film's conduction edge less the substrate's.", "work_of_separation_J_per_m2": "The energy to part the interface into two relaxed slabs, with the film still strained.", "shortest_distance_across_A": "The shortest distance between an atom of the substrate and one of the film.", "interface_dipole_eV": "How far joining raises the film's levels against the substrate's, from where a common vacuum level puts them."}, "search": ["the learned potential PET-MAD, with D3's dispersion, relaxed 32 placings, and has a work of separation of 1.82 J/m² for this one", "LaNbO₄ ends, before relaxing and in one cell of its face, in O, O₃ at 1.1 Å, La₂Nb₂ at 1.7 Å, O₃ at 2.3 Å (the cut goes through a plane of O₂, and leaves it partly filled, with O)", "CaGeN₂ ends, before relaxing and in one cell of its face, in N, CaGe at 0.3 Å, N at 0.6 Å, N at 1.9 Å"], "other_endings": [], "bonding": "shortest distance across 1.84 Å (Ge–O, the film's atom first); contacts within 1.17 times their covalent radii and 0.7 Å of both atoms' shortest: Ge–O 1.9 per nm² at 1.84 Å, N–Nb 1.9 per nm² at 2.18 Å, Ca–O 7.5 per nm² at 2.27–2.76 Å, N–La 3.7 per nm² at 2.54–2.63 Å", "structure": {"cell_A": [[6.802, 0.0, 0.0], [-0.288, 7.874, 0.0], [0.0, 0.0, 50.4]], "symbols": "O O O O Nb La La Nb O O O O O O O O Nb La La Nb O O O O O O O O Nb La La Nb O O O O O O O O Nb La La Nb O O O O O O O O Nb La La Nb O O O O O O O O Nb La La Nb O O O O N Ca Ge N N Ca Ge N N Ca Ge N N Ca Ge N N Ca Ge N N Ca Ge N N Ca Ge N N Ca Ge N N Ca Ge N N Ca Ge N N Ca Ge N N Ca Ge N N Ca Ge N N Ca Ge N N Ca Ge N N Ca Ge N N Ca Ge N N Ca Ge N N Ca Ge N N Ca Ge N", "substrate_atoms": 72, "positions_from_the_learned_potential_A": [[1.87, 7.77, 6.53], [0.3, 2.49, 7.44], [4.85, 0.4, 7.61], [4.54, 3.75, 7.77], [5.47, 2.11, 8.14], [2.17, 3.86, 8.22], [5.45, 6.08, 8.26], [2.24, 7.87, 8.22], [3.09, 6.15, 8.62], [2.92, 1.81, 8.9], [0.5, 7.46, 8.92], [0.18, 4.46, 9.52], [5.69, 1.82, 9.97], [5.03, 6.43, 10.51], [2.73, 4.32, 10.55], [2.5, 7.76, 10.89], [3.3, 6.07, 11.13], [0.31, 0.21, 11.22], [3.7, 2.14, 11.32], [0.37, 4.14, 11.35], [1.19, 2.46, 11.74], [0.95, 5.86, 11.94], [5.45, 3.86, 11.96], [5.13, 0.62, 12.65], [3.54, 5.84, 12.95], [3.21, 2.64, 13.64], [0.92, 0.58, 13.66], [0.65, 4.03, 13.88], [1.48, 2.33, 14.21], [4.97, 4.3, 14.31], [1.59, 6.27, 14.37], [5.37, 0.37, 14.47], [5.9, 6.55, 14.8], [5.92, 2.12, 15.02], [3.63, 0.06, 15.04], [3.02, 4.73, 15.73], [1.71, 2.08, 16.03], [1.1, 6.76, 16.72], [5.61, 4.69, 16.74], [5.63, 0.27, 16.96], [6.17, 6.44, 17.29], [3.14, 0.54, 17.39], [6.56, 2.51, 17.45], [3.25, 4.49, 17.55], [4.07, 2.79, 17.88], [3.81, 6.24, 18.1], [1.52, 4.17, 18.12], [1.19, 0.97, 18.81], [6.4, 6.2, 19.11], [6.08, 2.97, 19.76], [3.79, 0.9, 19.8], [3.55, 4.39, 20.01], [4.34, 2.67, 20.3], [1.0, 4.68, 20.44], [4.48, 6.59, 20.61], [1.4, 0.78, 20.64], [1.93, 6.94, 21.06], [2.02, 2.54, 21.07], [6.47, 0.44, 21.18], [5.94, 5.05, 21.82], [4.58, 2.37, 22.11], [3.82, 7.15, 23.09], [1.63, 5.05, 22.91], [1.65, 0.8, 22.96], [1.98, 6.92, 23.32], [5.95, 0.95, 23.57], [2.73, 2.97, 23.47], [6.27, 4.8, 23.74], [0.27, 3.03, 24.09], [-0.14, 6.73, 23.82], [4.47, 4.57, 24.05], [2.1, 6.78, 25.26], [4.59, 7.16, 43.87], [2.8, 0.59, 43.71], [2.24, 4.55, 43.21], [1.72, 6.31, 43.09], [0.1, 0.3, 41.8], [4.0, 6.52, 41.61], [0.71, 6.56, 41.55], [-0.09, 4.9, 41.31], [1.57, 6.85, 39.94], [2.39, 4.59, 39.61], [2.61, 0.66, 39.66], [5.0, 6.23, 39.35], [-0.03, 4.26, 38.05], [0.67, 6.57, 37.75], [4.1, 6.56, 37.75], [0.07, 0.96, 37.44], [4.96, 6.86, 36.12], [2.58, 0.67, 35.81], [2.47, 4.59, 35.82], [1.6, 6.23, 35.51], [0.11, 0.32, 34.2], [4.07, 6.57, 33.91], [0.7, 6.56, 33.9], [-0.07, 4.89, 33.6], [1.56, 6.86, 32.28], [2.44, 4.6, 31.97], [2.61, 0.66, 31.97], [5.0, 6.23, 31.67], [0.02, 4.26, 30.39], [0.62, 6.61, 30.16], [4.09, 6.6, 30.04], [-0.02, 0.96, 29.79], [4.76, 6.99, 28.29], [2.67, 0.48, 27.99], [2.45, 4.57, 28.24], [1.39, 6.08, 28.03], [0.41, 0.41, 26.62], [4.24, 6.21, 25.72], [0.66, 6.51, 26.39], [6.45, 5.08, 25.91], [1.33, 3.22, 43.87], [6.05, 4.53, 43.71], [5.79, 0.62, 43.21], [5.27, 2.37, 43.09], [3.36, 4.23, 41.8], [0.74, 2.58, 41.61], [4.25, 2.62, 41.55], [3.45, 0.96, 41.31], [5.11, 2.92, 39.94], [5.94, 0.65, 39.61], [5.86, 4.59, 39.66], [1.75, 2.29, 39.35], [3.51, 0.32, 38.05], [4.21, 2.63, 37.75], [0.84, 2.62, 37.75], [3.33, 4.89, 37.44], [1.7, 2.93, 36.12], [5.84, 4.6, 35.81], [6.01, 0.66, 35.82], [5.14, 2.29, 35.51], [3.37, 4.26, 34.2], [0.81, 2.63, 33.91], [4.24, 2.62, 33.9], [3.47, 0.96, 33.6], [5.1, 2.93, 32.28], [5.98, 0.67, 31.97], [5.87, 4.59, 31.97], [1.74, 2.29, 31.67], [3.45, 0.3, 30.34], [4.18, 2.58, 30.05], [0.84, 2.59, 30.07], [3.45, 4.88, 29.75], [1.83, 2.83, 28.52], [5.73, 4.76, 28.23], [6.07, 0.66, 28.1], [5.28, 2.37, 27.83], [3.26, 4.25, 26.59], [0.71, 2.85, 26.36], [4.2, 2.72, 26.42], [3.94, 1.54, 25.16]], "relaxed_positions_A": [[1.87, 7.77, 6.53], [0.3, 2.49, 7.44], [4.85, 0.4, 7.61], [4.54, 3.75, 7.77], [5.47, 2.11, 8.14], [2.17, 3.86, 8.22], [5.45, 6.08, 8.26], [2.24, 7.87, 8.22], [3.09, 6.15, 8.62], [2.92, 1.81, 8.9], [0.5, 7.46, 8.92], [0.18, 4.46, 9.52], [5.69, 1.82, 9.97], [5.03, 6.43, 10.51], [2.73, 4.32, 10.55], [2.5, 7.76, 10.89], [3.3, 6.07, 11.13], [0.31, 0.21, 11.22], [3.7, 2.14, 11.32], [0.37, 4.14, 11.35], [1.19, 2.46, 11.74], [0.95, 5.86, 11.94], [5.45, 3.86, 11.96], [5.13, 0.62, 12.65], [3.54, 5.84, 12.95], [3.21, 2.64, 13.64], [0.92, 0.58, 13.66], [0.65, 4.03, 13.88], [1.48, 2.33, 14.21], [4.97, 4.3, 14.31], [1.59, 6.27, 14.37], [5.37, 0.37, 14.47], [5.9, 6.55, 14.8], [5.92, 2.12, 15.02], [3.63, 0.06, 15.04], [3.02, 4.73, 15.73], [1.71, 2.08, 16.03], [1.1, 6.76, 16.72], [5.61, 4.69, 16.74], [5.63, 0.27, 16.96], [6.17, 6.44, 17.29], [3.14, 0.54, 17.39], [6.56, 2.51, 17.45], [3.25, 4.49, 17.55], [4.07, 2.79, 17.88], [3.81, 6.24, 18.1], [1.52, 4.17, 18.12], [1.19, 0.97, 18.81], [6.4, 6.2, 19.11], [6.09, 2.97, 19.77], [3.78, 0.9, 19.81], [3.55, 4.39, 20.03], [4.34, 2.66, 20.3], [1.01, 4.68, 20.45], [4.48, 6.59, 20.62], [1.4, 0.78, 20.64], [1.93, 6.93, 21.08], [2.02, 2.53, 21.08], [6.46, 0.44, 21.19], [5.95, 5.06, 21.84], [4.6, 2.37, 22.12], [3.83, 7.14, 23.12], [1.65, 5.04, 22.92], [1.65, 0.8, 22.96], [1.98, 6.92, 23.33], [5.96, 0.94, 23.59], [2.74, 2.96, 23.47], [6.28, 4.78, 23.74], [0.28, 3.02, 24.11], [-0.12, 6.72, 23.84], [4.49, 4.54, 24.06], [2.12, 6.79, 25.27], [4.6, 7.17, 43.87], [2.8, 0.6, 43.71], [2.25, 4.56, 43.21], [1.73, 6.32, 43.09], [0.11, 0.3, 41.81], [4.0, 6.52, 41.61], [0.71, 6.57, 41.55], [-0.09, 4.91, 41.31], [1.58, 6.86, 39.94], [2.4, 4.6, 39.61], [2.61, 0.66, 39.67], [5.01, 6.24, 39.35], [-0.02, 4.27, 38.05], [0.67, 6.58, 37.75], [4.11, 6.57, 37.75], [0.08, 0.97, 37.44], [4.96, 6.87, 36.12], [2.59, 0.68, 35.82], [2.48, 4.6, 35.82], [1.61, 6.24, 35.52], [0.12, 0.33, 34.21], [4.07, 6.58, 33.91], [0.7, 6.57, 33.9], [-0.07, 4.9, 33.6], [1.56, 6.87, 32.28], [2.45, 4.61, 31.97], [2.62, 0.66, 31.98], [5.01, 6.24, 31.67], [0.02, 4.27, 30.38], [0.64, 6.61, 30.16], [4.1, 6.61, 30.04], [-0.0, 0.96, 29.79], [4.77, 6.99, 28.29], [2.69, 0.48, 27.98], [2.46, 4.59, 28.24], [1.39, 6.09, 28.03], [0.39, 0.41, 26.61], [4.27, 6.23, 25.69], [0.67, 6.51, 26.38], [6.48, 5.07, 25.9], [1.34, 3.23, 43.87], [6.06, 4.54, 43.71], [5.79, 0.63, 43.21], [5.27, 2.38, 43.09], [3.37, 4.24, 41.81], [0.75, 2.59, 41.61], [4.26, 2.63, 41.55], [3.46, 0.97, 41.31], [5.12, 2.92, 39.94], [5.94, 0.66, 39.61], [5.87, 4.6, 39.67], [1.75, 2.3, 39.35], [3.52, 0.33, 38.05], [4.22, 2.64, 37.75], [0.85, 2.63, 37.75], [3.33, 4.9, 37.44], [1.71, 2.93, 36.12], [5.85, 4.61, 35.82], [6.02, 0.66, 35.82], [5.15, 2.3, 35.52], [3.38, 4.27, 34.21], [0.82, 2.64, 33.91], [4.25, 2.63, 33.9], [3.48, 0.97, 33.6], [5.11, 2.93, 32.28], [5.99, 0.68, 31.97], [5.88, 4.6, 31.98], [1.75, 2.3, 31.67], [3.46, 0.32, 30.34], [4.19, 2.6, 30.05], [0.85, 2.6, 30.07], [3.44, 4.9, 29.77], [1.84, 2.84, 28.52], [5.73, 4.77, 28.21], [6.08, 0.65, 28.1], [5.29, 2.36, 27.85], [3.34, 4.3, 26.63], [0.71, 2.82, 26.37], [4.21, 2.74, 26.43], [3.96, 1.54, 25.18]], "largest_force_eV_per_A": 0.013}, "notes_on_the_results": {"warnings": ["LaNbO₄'s bare levels, and so the dipole, are those of its partly filled plane, and may be far from a real surface's. So may the line-up, where the crystals hardly bond."]}, "run_times": ["structure search with the learned potential PET-MAD and D3 (152 atoms): 206 s on 16 vCPUs (Intel Xeon).", "r²SCAN+rVV10 potentials and edges of a bulk crystal in our DFT code, 2 runs (8 to 12 atoms): 5 to 7 s each on 16 vCPUs (AMD EPYC).", "HSE06 band edges of a bulk crystal in our DFT code, 2 runs (8 to 12 atoms): 9 to 18 s each on 16 vCPUs (Intel Xeon).", "r²SCAN+rVV10 relaxation of a slab in our DFT code, 3 runs (72 to 152 atoms): 57 to 913 s each on 16 vCPUs (Intel Xeon).", "r²SCAN+rVV10 single point of a slab in our DFT code, 3 runs (72 to 152 atoms): 67 to 432 s each on 16 vCPUs (Intel Xeon)."]}